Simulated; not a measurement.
{"property": "hyperfine couplings of a paramagnetic defect, as ESR and ENDOR would see them", "host": "germanium", "formula": "Ge", "defect": "Ni on a site of Ge", "symbol": "Ni_Ge", "charge": -2, "spin_S": "1", "method": "HSE06 in the plane-wave PAW program VASP 6.6.1 (a patched build), in a supercell at a fixed spin. The starting structure and the spin came from an earlier search over sites, shapes and spins, in r²SCAN and HSE06 in our DFT code.", "no_result": "Its calculation didn't finish. So it has no couplings here, which says nothing of the real defect's.", "run_times": ["an HSE06 relaxation and hyperfine couplings in VASP, with no result as it passed its time limit: 60,004 s on 32 vCPUs (Intel Xeon).", "a rough start in PBEsol or PBEsol+U and an HSE06 relaxation of the other state, in VASP (216 atoms): 24,759 s on 32 vCPUs (Intel Xeon)."]}